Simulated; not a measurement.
{"series": "On α-AlF₃(01-12) at its fivefold site, one Al atom takes one py after another", "what_changes": "their number", "about": "These values are gathered from the members' own records, and the series may have further members that aren't given here. A pair of members is compared in the methods that have both. The methods disagree on it if two put it in opposite orders, each by more than any stated margin, and it's otherwise too close to tell if one is within that margin. Signs are counted likewise. A percentage is null where the mean size is within the margin. Agreement between methods doesn't show that they're right.", "quantities": [{"quantity": "the energy to take up the last ligand, in eV", "methods_and_checks": ["A model of a step in thermal atomic layer etching. Materials and reagents are varied systematically, so this pair needn't be a known or workable etch. Each value is the energy of its equation's right side less the left, so a large positive one is a very unfavourable step. What isn't in square brackets is a gas. Each gas is the one written molecule, though some would condense or form dimers, as those of Al and Ga do strongly. Plane-wave PAW DFT, with no zero-point terms. Learned potentials proposed the structures, r²SCAN+rVV10 converged them, and any other method is a single point on those. RPBE has no dispersion term, so can put a state that dispersion binds, as it does a large adsorbed molecule, far too high. This sort of step hasn't been checked against measurements on surfaces. With two or more ligands on the atom, one search alone can miss a far lower form. "], "members": [{"member": "1", "note": "[surface] + pyridine → [Al with 1 py]. py is pyridine.", "r²SCAN+rVV10": -2.26, "HSE06-D3(BJ)": -2.14, "rev-vdW-DF2": -2.01, "RPBE": -1.04, "ωB97M-V": -2.22}, {"member": "2", "note": "[Al with 1 py] + pyridine → [Al with 2 py]. In r²SCAN+rVV10 the last py's uptake costs energy. Only forms that hold it on this Al atom were counted, so that state may be a forced one, whose energy includes the cost of opening the site, or a lower form was missed. The bonds that tie the atom to the surface fall from 5 to 4. py is pyridine. By a learned potential, the surface with 2 py on its Al atom is metastable by about 2.7 eV.", "r²SCAN+rVV10": 0.77, "HSE06-D3(BJ)": 0.79, "rev-vdW-DF2": 0.68, "RPBE": 1.36, "ωB97M-V": 0.75}], "agreement": {"margin": 0.03, "all methods but RPBE": {"on_each_member's_sign": {"agree": 2, "disagree": 0}, "on_each_pair's_order": {"agree": 1, "disagree": 0}}, "all methods": {"on_each_member's_sign": {"agree": 2, "disagree": 0}, "on_each_pair's_order": {"agree": 1, "disagree": 0}}, "HSE06-D3(BJ) against r²SCAN+rVV10": {"on_each_member's_sign": {"agree": 2, "disagree": 0}, "on_each_pair's_order": {"agree": 1, "disagree": 0}, "mean_difference": 0.07, "mean_absolute_difference_as_percent_of_the_mean_size": 4.6, "mean_absolute_difference_in_changes_between_members_as_percent_of_their_mean_size": 3.3}, "rev-vdW-DF2 against r²SCAN+rVV10": {"on_each_member's_sign": {"agree": 2, "disagree": 0}, "on_each_pair's_order": {"agree": 1, "disagree": 0}, "mean_difference": 0.08, "mean_absolute_difference_as_percent_of_the_mean_size": 11.2, "mean_absolute_difference_in_changes_between_members_as_percent_of_their_mean_size": 11.2}, "ωB97M-V against r²SCAN+rVV10": {"on_each_member's_sign": {"agree": 2, "disagree": 0}, "on_each_pair's_order": {"agree": 1, "disagree": 0}, "mean_difference": 0.01, "mean_absolute_difference_as_percent_of_the_mean_size": 2.0, "mean_absolute_difference_in_changes_between_members_as_percent_of_their_mean_size": 2.0}, "RPBE against r²SCAN+rVV10": {"on_each_member's_sign": {"agree": 2, "disagree": 0}, "on_each_pair's_order": {"agree": 1, "disagree": 0}, "mean_difference": 0.905, "mean_absolute_difference_as_percent_of_the_mean_size": 59.7, "mean_absolute_difference_in_changes_between_members_as_percent_of_their_mean_size": 20.8}}}, {"quantity": "the energy for the atom to leave with its ligands, in eV", "methods_and_checks": ["A model of a step in thermal atomic layer etching. Materials and reagents are varied systematically, so this pair needn't be a known or workable etch. Each value is the energy of its equation's right side less the left, so a large positive one is a very unfavourable step. What isn't in square brackets is a gas. Each gas is the one written molecule, though some would condense or form dimers, as those of Al and Ga do strongly. Plane-wave PAW DFT, with no zero-point terms. Learned potentials proposed the structures, r²SCAN+rVV10 converged them, and any other method is a single point on those. RPBE has no dispersion term, so can put a state that dispersion binds, as it does a large adsorbed molecule, far too high. This sort of step hasn't been checked against measurements on surfaces. With two or more ligands on the atom, one search alone can miss a far lower form. "], "members": [{"member": "1", "note": "[Al with 1 py] → [vacancy] + AlF₃(py). In r²SCAN+rVV10 the vacancy can heal by 0.7 eV.", "r²SCAN+rVV10": 5.95, "HSE06-D3(BJ)": 5.43, "rev-vdW-DF2": 4.93, "RPBE": 2.74, "ωB97M-V": 5.76}, {"member": "2", "note": "[Al with 2 py] → [vacancy] + AlF₃(py)₂. In r²SCAN+rVV10 the last py's uptake costs energy. Only forms that hold it on this Al atom were counted, so that state may be a forced one, whose energy includes the cost of opening the site, or a lower form was missed. The bonds that tie the atom to the surface fall from 5 to 4. By a learned potential, the surface with 2 py on its Al atom is metastable by about 2.7 eV. In r²SCAN+rVV10 the vacancy can heal by 0.7 eV.", "r²SCAN+rVV10": 4.29, "HSE06-D3(BJ)": 3.85, "rev-vdW-DF2": 3.49, "RPBE": 0.99, "ωB97M-V": 4.16}], "agreement": {"margin": 0.03, "all methods but RPBE": {"on_each_member's_sign": {"agree": 2, "disagree": 0}, "on_each_pair's_order": {"agree": 1, "disagree": 0}}, "all methods": {"on_each_member's_sign": {"agree": 2, "disagree": 0}, "on_each_pair's_order": {"agree": 1, "disagree": 0}}, "HSE06-D3(BJ) against r²SCAN+rVV10": {"on_each_member's_sign": {"agree": 2, "disagree": 0}, "on_each_pair's_order": {"agree": 1, "disagree": 0}, "mean_difference": -0.48, "mean_absolute_difference_as_percent_of_the_mean_size": 9.4, "mean_absolute_difference_in_changes_between_members_as_percent_of_their_mean_size": 4.8}, "rev-vdW-DF2 against r²SCAN+rVV10": {"on_each_member's_sign": {"agree": 2, "disagree": 0}, "on_each_pair's_order": {"agree": 1, "disagree": 0}, "mean_difference": -0.91, "mean_absolute_difference_as_percent_of_the_mean_size": 17.8, "mean_absolute_difference_in_changes_between_members_as_percent_of_their_mean_size": 13.3}, "ωB97M-V against r²SCAN+rVV10": {"on_each_member's_sign": {"agree": 2, "disagree": 0}, "on_each_pair's_order": {"agree": 1, "disagree": 0}, "mean_difference": -0.16, "mean_absolute_difference_as_percent_of_the_mean_size": 3.1, "mean_absolute_difference_in_changes_between_members_as_percent_of_their_mean_size": 3.6}, "RPBE against r²SCAN+rVV10": {"on_each_member's_sign": {"agree": 2, "disagree": 0}, "on_each_pair's_order": {"agree": 1, "disagree": 0}, "mean_difference": -3.25, "mean_absolute_difference_as_percent_of_the_mean_size": 63.6, "mean_absolute_difference_in_changes_between_members_as_percent_of_their_mean_size": 5.4}}}, {"quantity": "the energy of the whole removal from this site, in eV", "methods_and_checks": ["A model of a step in thermal atomic layer etching. Materials and reagents are varied systematically, so this pair needn't be a known or workable etch. Each value is the energy of its equation's right side less the left, so a large positive one is a very unfavourable step. What isn't in square brackets is a gas. Each gas is the one written molecule, though some would condense or form dimers, as those of Al and Ga do strongly. Plane-wave PAW DFT, with no zero-point terms. Learned potentials proposed the structures, r²SCAN+rVV10 converged them, and any other method is a single point on those. RPBE has no dispersion term, so can put a state that dispersion binds, as it does a large adsorbed molecule, far too high. This sort of step hasn't been checked against measurements on surfaces. With two or more ligands on the atom, one search alone can miss a far lower form. "], "members": [{"member": "1", "note": "[surface] + pyridine → [vacancy] + AlF₃(py). In r²SCAN+rVV10 the vacancy can heal by 0.7 eV.", "r²SCAN+rVV10": 3.69, "HSE06-D3(BJ)": 3.29, "rev-vdW-DF2": 2.92, "RPBE": 1.7, "ωB97M-V": 3.53}, {"member": "2", "note": "[surface] + 2 pyridine → [vacancy] + AlF₃(py)₂. In r²SCAN+rVV10 the vacancy can heal by 0.7 eV.", "r²SCAN+rVV10": 2.79, "HSE06-D3(BJ)": 2.5, "rev-vdW-DF2": 2.16, "RPBE": 1.3, "ωB97M-V": 2.69}], "agreement": {"margin": 0.03, "all methods but RPBE": {"on_each_member's_sign": {"agree": 2, "disagree": 0}, "on_each_pair's_order": {"agree": 1, "disagree": 0}}, "all methods": {"on_each_member's_sign": {"agree": 2, "disagree": 0}, "on_each_pair's_order": {"agree": 1, "disagree": 0}}, "HSE06-D3(BJ) against r²SCAN+rVV10": {"on_each_member's_sign": {"agree": 2, "disagree": 0}, "on_each_pair's_order": {"agree": 1, "disagree": 0}, "mean_difference": -0.345, "mean_absolute_difference_as_percent_of_the_mean_size": 10.6, "mean_absolute_difference_in_changes_between_members_as_percent_of_their_mean_size": 12.2}, "rev-vdW-DF2 against r²SCAN+rVV10": {"on_each_member's_sign": {"agree": 2, "disagree": 0}, "on_each_pair's_order": {"agree": 1, "disagree": 0}, "mean_difference": -0.7, "mean_absolute_difference_as_percent_of_the_mean_size": 21.6, "mean_absolute_difference_in_changes_between_members_as_percent_of_their_mean_size": 15.6}, "ωB97M-V against r²SCAN+rVV10": {"on_each_member's_sign": {"agree": 2, "disagree": 0}, "on_each_pair's_order": {"agree": 1, "disagree": 0}, "mean_difference": -0.13, "mean_absolute_difference_as_percent_of_the_mean_size": 4.0, "mean_absolute_difference_in_changes_between_members_as_percent_of_their_mean_size": 6.7}, "RPBE against r²SCAN+rVV10": {"on_each_member's_sign": {"agree": 2, "disagree": 0}, "on_each_pair's_order": {"agree": 1, "disagree": 0}, "mean_difference": -1.74, "mean_absolute_difference_as_percent_of_the_mean_size": 53.7, "mean_absolute_difference_in_changes_between_members_as_percent_of_their_mean_size": 55.6}}}, {"quantity": "the energy of the whole removal from the bulk crystal, in eV", "methods_and_checks": ["A model of a step in thermal atomic layer etching. Materials and reagents are varied systematically, so this pair needn't be a known or workable etch. Each value is the energy of its equation's right side less the left, so a large positive one is a very unfavourable step. What isn't in square brackets is a gas. Each gas is the one written molecule, though some would condense or form dimers, as those of Al and Ga do strongly. Plane-wave PAW DFT, with no zero-point terms. Learned potentials proposed the structures, r²SCAN+rVV10 converged them, and any other method is a single point on those. RPBE has no dispersion term, so can put a state that dispersion binds, as it does a large adsorbed molecule, far too high. This sort of step hasn't been checked against measurements on surfaces. With two or more ligands on the atom, one search alone can miss a far lower form. "], "members": [{"member": "1", "note": "[Al's share of the crystal] + pyridine → AlF₃(py).", "r²SCAN+rVV10": 1.42, "HSE06-D3(BJ)": 1.2, "rev-vdW-DF2": 0.99, "RPBE": 0.28, "ωB97M-V": 1.33}, {"member": "2", "note": "[Al's share of the crystal] + 2 pyridine → AlF₃(py)₂.", "r²SCAN+rVV10": 0.53, "HSE06-D3(BJ)": 0.4, "rev-vdW-DF2": 0.23, "RPBE": -0.12, "ωB97M-V": 0.48}], "agreement": {"margin": 0.03, "all methods but RPBE": {"on_each_member's_sign": {"agree": 2, "disagree": 0}, "on_each_pair's_order": {"agree": 1, "disagree": 0}}, "all methods": {"on_each_member's_sign": {"agree": 1, "disagree": 1}, "on_each_pair's_order": {"agree": 1, "disagree": 0}}, "HSE06-D3(BJ) against r²SCAN+rVV10": {"on_each_member's_sign": {"agree": 2, "disagree": 0}, "on_each_pair's_order": {"agree": 1, "disagree": 0}, "mean_difference": -0.175, "mean_absolute_difference_as_percent_of_the_mean_size": 17.9, "mean_absolute_difference_in_changes_between_members_as_percent_of_their_mean_size": 10.1}, "rev-vdW-DF2 against r²SCAN+rVV10": {"on_each_member's_sign": {"agree": 2, "disagree": 0}, "on_each_pair's_order": {"agree": 1, "disagree": 0}, "mean_difference": -0.365, "mean_absolute_difference_as_percent_of_the_mean_size": 37.4, "mean_absolute_difference_in_changes_between_members_as_percent_of_their_mean_size": 14.6}, "ωB97M-V against r²SCAN+rVV10": {"on_each_member's_sign": {"agree": 2, "disagree": 0}, "on_each_pair's_order": {"agree": 1, "disagree": 0}, "mean_difference": -0.07, "mean_absolute_difference_as_percent_of_the_mean_size": 7.2, "mean_absolute_difference_in_changes_between_members_as_percent_of_their_mean_size": 4.5}, "RPBE against r²SCAN+rVV10": {"on_each_member's_sign": {"agree": 1, "disagree": 1}, "on_each_pair's_order": {"agree": 1, "disagree": 0}, "mean_difference": -0.895, "mean_absolute_difference_as_percent_of_the_mean_size": 91.8, "mean_absolute_difference_in_changes_between_members_as_percent_of_their_mean_size": 55.1}}}]}